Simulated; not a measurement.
{"title": "Ordered monolayers of R–SH (R = pentafluorophenyl) on bare Co(0001)", "method": "Plane-wave PAW DFT in VASP 6.6.1, at 0 K with no vibrations. rev-vdW-DF2 relaxed the structures, and r²SCAN+rVV10, optB88-vdW and BEEF-vdW are single points on those. The three vdW-DFs use VASP's recommended PAW datasets at 500 eV, and r²SCAN+rVV10 harder ones at 600 eV. The single points have real-space projectors, a dipole correction and on a metal a finer mesh of k-points than the relaxations. Smearing is Gaussian, of 0.15 eV on a metal and otherwise 0.03, and energies are extrapolated to none. At each density, rigid molecules with extended chains were packed from random starts, the learned potential PET-MAD-S with D3 relaxed and varied the best of those, and DFT relaxed the lowest few. The free molecule is the lowest of up to four conformers, with its chain extended. Further searches started with a ring lying flat on the face, and at each density also with an upright molecule beside it. That one had to stay bound to the face. The face is a ferromagnet, with collinear spins.", "known_errors": "This kind of calculation missed our marks against measured monolayers, each of which was compared at its measured density, or else at the one with the lowest energy per molecule. For 33 layers the change of work function was off by 0.5 to 0.6 eV (69 to 87%, by the functional), mostly too negative, which is about as poor as guessing one value. Only 8 of those were measured from a clean face, and there rev-vdW-DF2 was off by 0.4 eV (56%). The tilts of 22 were off by 23° (109%), mostly too large. The thicknesses of 13 were off by 18%, and the densities of 18 by 19%, both mostly too small. The energies are unchecked. A second, harder search of 55 random layers found a packing over 0.1 eV lower for 3 of them, by up to 0.3 eV (16%). It moved their changes of work function, which depend strongly on the packing, by about 0.14 eV (12%) on average, and by up to 1.6 eV. Finer k-points moved 16 layers' energies by at most 0.02 eV (0.3% on average). The layer is a perfect crystal with at most three molecules in its cell, on a flat face. So small a cell can space the heads unevenly, which overstates a layer's crowding. A real layer has disordered chains, domains and pinholes, and may rebuild the face, as thiolates do on Cu, Ag and Au by binding adatoms. The search started from the stated form of the head, with acidic protons free to move, so another form may be lower. No barrier to forming the layer, or to its falling apart, was calculated. The energies leave out the entropy that a gas loses on binding, and any solvent, so they don't by themselves say which density forms. ", "face": {"name": "bare Co(0001)", "made": "The slab was cut from the bulk crystal, with 4 atomic layers. The lowest 2 are held at the bulk's places. It keeps the lattice constants of r²SCAN+rVV10, and was relaxed again in each layer's own cell."}, "molecule": {"formula": "C₆HF₅S", "smiles": "Sc1c(F)c(F)c(F)c(F)c1F", "R": "pentafluorophenyl"}, "equation": "R–SH → RS* + ½ H₂", "notation": "* marks what is on the face, and a negative energy is downhill from the clean face and the gas. A tilt is from the face's normal, and the thickness runs from the clean face's highest atom to each molecule's highest, both other than H, and is averaged over the cell's molecules. The change of work function is that of the vacuum level over the face, against that under the slab. The change of moment is the whole cell's spin less the clean slab's, and is uncertain by about 0.2 μB, a third of a thiolate's.", "layers": [{"molecules_per_nm²": 3.81, "area_per_molecule_Å²": 26.3, "molecules_in_the_cell": 2, "k_points": "4×8, and 3×6 in r²SCAN+rVV10", "energy_of_the_equation_per_molecule_eV": {"rev-vdW-DF2": -1.94}, "energy_per_area_in_rev-vdW-DF2_eV_per_nm²": -7.4, "work_function_of_the_clean_slab_eV": {"rev-vdW-DF2": 5.23, "r²SCAN+rVV10": 5.12, "optB88-vdW": 5.23, "BEEF-vdW": 5.14}, "packings_relaxed_with_the_potential": 69, "DFT's_other_packings_above_it_eV_per_molecule": [0.03, 0.08]}, {"molecules_per_nm²": 3.17, "area_per_molecule_Å²": 31.5, "molecules_in_the_cell": 2, "k_points": "5×6, and 4×4 in r²SCAN+rVV10", "energy_of_the_equation_per_molecule_eV": {"rev-vdW-DF2": -1.94}, "energy_per_area_in_rev-vdW-DF2_eV_per_nm²": -6.2, "work_function_of_the_clean_slab_eV": {"rev-vdW-DF2": 5.23, "r²SCAN+rVV10": 5.13, "optB88-vdW": 5.24, "BEEF-vdW": 5.13}, "packings_relaxed_with_the_potential": 76, "DFT's_other_packings_above_it_eV_per_molecule": [0.01, 0.09, 0.09], "doubts": ["Some of these results are doubtful; see the notes after them."], "notes_on_the_results": {"doubts": ["A ring has leant over, and binds the metal through its own carbons, so its values are unlike an upright layer's, which in BEEF-vdW is often the lower."]}}, {"molecules_per_nm²": 2.72, "area_per_molecule_Å²": 36.8, "molecules_in_the_cell": 2, "k_points": "5×5, and 4×4 in r²SCAN+rVV10", "energy_of_the_equation_per_molecule_eV": {"rev-vdW-DF2": -2.13}, "energy_per_area_in_rev-vdW-DF2_eV_per_nm²": -5.8, "work_function_of_the_clean_slab_eV": {"rev-vdW-DF2": 5.23, "r²SCAN+rVV10": 5.14, "optB88-vdW": 5.23, "BEEF-vdW": 5.14}, "packings_relaxed_with_the_potential": 50, "DFT's_other_packings_above_it_eV_per_molecule": [0.11], "doubts": ["Some of these results are doubtful; see the notes after them."], "notes_on_the_results": {"doubts": ["A ring has leant over, and binds the metal through its own carbons, so its values are unlike an upright layer's, which in BEEF-vdW is often the lower.", "Another packing fell 0.59 eV a molecule lower in rev-vdW-DF2, as its S–C bond parted, so this layer may not last."]}}], "between_the_densities": {"molecules_per_nm²_with_the_lowest_energy_per_molecule": {"rev-vdW-DF2": 2.72}, "one_density_is_within_0.05_eV_of_the_lowest_in_every_method": false, "energy_of_each_added_molecule_eV": {"from 3.17 to 3.81 per nm²": {"rev-vdW-DF2": -1.9}}, "note": "An added molecule's energy is a small difference between two layers, which magnifies their errors several times."}, "structure_of_one_layer": {"molecules_per_nm²": 3.81, "cell_Å": [[1.232, 10.667, 0.0], [-4.927, 0.0, 0.0], [0.0, 0.0, 30.0]], "atoms_Å": ["Co -2.46 1.42 1.00 held", "Co -1.23 0.71 3.00 held", "Co -2.47 1.43 5.03", "Co -1.25 0.74 6.98", "Co -3.69 3.56 1.00 held", "Co -2.46 2.84 3.00 held", "Co -3.70 3.56 5.05", "Co -2.45 2.84 6.99", "Co 0.00 1.42 1.00 held", "Co -3.69 0.71 3.00 held", "Co -0.01 1.43 5.03", "Co -3.70 0.71 6.94", "Co -1.23 3.56 1.00 held", "Co 0.00 2.84 3.00 held", "Co -1.23 3.55 5.03", "Co -0.04 2.83 6.98", "Co -2.46 5.69 1.00 held", "Co -1.23 4.98 3.00 held", "Co -2.47 5.69 5.03", "Co -1.23 5.00 6.96", "Co -3.69 7.82 1.00 held", "Co -2.46 7.11 3.00 held", "Co -3.69 7.82 5.03", "Co -2.44 7.11 6.95", "Co 0.00 5.69 1.00 held", "Co -3.69 4.98 3.00 held", "Co 0.00 5.69 5.04", "Co -3.70 5.05 7.02", "Co -1.23 7.82 1.00 held", "Co 0.00 7.11 3.00 held", "Co -1.23 7.83 5.03", "Co 0.00 7.11 6.96", "Co -2.46 9.96 1.00 held", "Co -1.23 9.24 3.00 held", "Co -2.46 9.95 5.03", "Co -1.24 9.23 7.02", "Co 0.00 9.96 1.00 held", "Co -3.69 9.24 3.00 held", "Co 0.00 9.96 5.05", "Co -3.64 9.19 7.00", "S 0.09 9.96 8.68", "C -0.64 9.45 10.23", "C -0.15 8.36 10.95", "F 0.85 7.60 10.44", "C -0.66 8.03 12.20", "F -0.13 7.00 12.90", "C -1.69 8.79 12.76", "F -2.19 8.48 13.97", "C -2.20 9.88 12.05", "F -3.20 10.62 12.59", "C -1.67 10.21 10.81", "F -2.17 11.28 10.16", "S -3.76 3.59 8.64", "C -4.00 3.74 10.39", "C -4.99 3.02 11.07", "F -5.84 2.22 10.38", "C -5.14 3.10 12.45", "F -6.11 2.40 13.07", "C -4.29 3.92 13.19", "F -4.44 4.02 14.52", "C -3.30 4.65 12.54", "F -2.48 5.45 13.26", "C -3.16 4.56 11.16", "F -2.17 5.27 10.56"]}, "run_times": ["rev-vdW-DF2 relaxation of a molecule in VASP, with the learned potential PET-MAD-S choosing the steps (13 atoms): 239 s on 32 vCPUs (AMD EPYC).", "single points of a molecule in VASP, in rev-vdW-DF2, optB88-vdW, BEEF-vdW (13 atoms): 351 s on 32 vCPUs (AMD EPYC).", "single points of a molecule in VASP, in r²SCAN+rVV10 (13 atoms): 213 s on 32 vCPUs (AMD EPYC).", "rev-vdW-DF2 relaxation of a molecule in VASP, with the learned potential PET-MAD-S choosing the steps (2 atoms): 160 s on 8 vCPUs (AMD EPYC).", "single points of a molecule in VASP, in rev-vdW-DF2, optB88-vdW, BEEF-vdW (2 atoms): 206 s on 8 vCPUs (AMD EPYC).", "single points of a molecule in VASP, in r²SCAN+rVV10 (2 atoms): 183 s on 8 vCPUs (AMD EPYC).", "search over packings with the learned potential PET-MAD-S and D3, 5 runs (64 to 80 atoms): 257 to 743 s each on 32 vCPUs (AMD EPYC, Intel Xeon).", "rev-vdW-DF2 relaxation in VASP, with the learned potential PET-MAD-S choosing the steps, 10 runs (56 to 80 atoms): 1,898 to 18,672 s each on 32 vCPUs (AMD EPYC, Intel Xeon).", "rev-vdW-DF2 relaxation in VASP, with the learned potential PET-MAD-S choosing the steps, 12 runs (28 to 48 atoms): 2,720 to 23,029 s each on 16 vCPUs (AMD EPYC).", "single points in VASP, in rev-vdW-DF2, optB88-vdW, BEEF-vdW, with spin, 14 runs (28 to 80 atoms): 2,345 to 11,310 s each on 32 vCPUs (AMD EPYC, Intel Xeon).", "single points in VASP, in r²SCAN+rVV10, with spin, 5 runs (40 to 72 atoms): 12,178 to 16,605 s each on 32 vCPUs (AMD EPYC, Intel Xeon).", "search over packings with the learned potential PET-MAD-S and D3, 2 runs (40 atoms): 149 to 462 s each on 16 vCPUs (AMD EPYC, Intel Xeon).", "single points in VASP, with no result as it ran out of memory: 14,682 s on 32 vCPUs (Intel Xeon).", "single points in VASP, in r²SCAN+rVV10, with spin (80 atoms): 15,464 s on 60 vCPUs (AMD EPYC)."]}